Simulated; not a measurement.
{"formula": "SrAl4Te7", "space_group": "Pmn2_1", "property": "effective masses", "method": {"name": "r²SCAN+rVV10 without spin–orbit coupling or phonons, as the bare bands' conductivity masses, averaged over each edge's carriers at 300 K", "program": "The DFT code and BoltzTraP2 26.3.1", "known_error": "In our tests against HSE06 with spin–orbit coupling, r²SCAN's mean masses were 8% off for the electrons of 12 semiconductors and 13% off for the holes of nine, which were mostly too light."}, "notes": ["A carrier's mass is the harmonic mean over directions.", "The distance to the next band is the least at one k-point, among the states within 0.1 eV of the edge.", "Spin–orbit coupling on its heavy atoms can change the masses markedly.", "Spin–orbit coupling splits a degenerate valence top, and can make the holes' density-of-states mass lighter.", "Coordinates of k are in the reciprocal axes of the conventional cell.", "The remaining notes are on the crystal's structure and ground state.", "The gap in r²SCAN+rVV10 is typically 20 to 30% too narrow, by our tests.", "With spin–orbit coupling a gap in r²SCAN+rVV10 is usually too narrow, so it needn't be nearer the real one than the gap without."], "caution": "The crystal's structure or ground state is in some doubt; see the notes after the results.", "values": {"electron_mass_mₑ": 0.47, "electron_masses_by_direction_mₑ": {"along a": 0.2, "along c": 1.0, "along b": 2.2}, "electron_density_of_states_mass_mₑ": 0.77, "effective_density_of_conduction_states_at_300_K_per_cm3": 1.7e+19, "conduction_bottom_at": "Γ", "distance_to_the_next_conduction_band_eV": 0.41, "hole_mass_mₑ": 1.4, "hole_masses_by_direction_mₑ": {"along b": 0.7, "along c": 2.0, "along a": 4.1}, "hole_density_of_states_mass_mₑ": 2.5, "effective_density_of_valence_states_at_300_K_per_cm3": 9.8e+19, "valence_top_at": "zone-boundary point k = (0.5, 0, 0)", "distance_to_the_next_valence_band_eV": 0.0}, "structure": {"cell": {"a": 16.875, "b": 7.064, "c": 6.846}, "sites": [["Sr", "2a", 0, 0.0955, 0], ["Al", "4b", 0.1214, 0.6552, 0.2555], ["Al", "4b", 0.2504, 0.831, 0.7674], ["Te", "2a", 0, 0.8342, 0.4036], ["Te", "4b", 0.1137, 0.701, 0.8781], ["Te", "4b", 0.1138, 0.3051, 0.3718], ["Te", "4b", 0.2432, 0.1911, 0.8773]], "relaxed_in": "r²SCAN+rVV10", "starting_structure": "a guess, made by putting other elements into a known structure and scaling its cell"}, "ground_state": {"method": "r²SCAN+rVV10", "program": "dft", "energy_above_hull_meV_per_atom": 57, "magnetic_order": "none"}, "notes_on_the_results": {"notes": ["Two bands meet at the valence top, to within 5 meV.", "The remaining notes are on the crystal's structure and ground state.", "The ground state's band edges weren't searched for again with spin–orbit coupling, so its gap with that may be too wide."]}, "run_times": {"this_property": ["r²SCAN+rVV10 single point with band energies, 6 runs (24 atoms, 12 k-points): from 20 s (bands at 24 k-points) to 2.5 min (bands at 320 k-points) on 16 vCPUs (AMD EPYC), summing to 9.6 min.", "r²SCAN+rVV10 single point with band energies (24 atoms, 12 k-points, bands at 1 k-point): 24 s on 4 vCPUs (AMD EPYC).", "BoltzTraP2, band interpolation and Boltzmann transport (24 atoms, 9 bands, 620 irreducible k-points): 8 s on 4 vCPUs (AMD EPYC).", "Together these used 2.6 vCPU-hours."]}}